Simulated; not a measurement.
{"material": "Fd-3m La₂Hf₂O₇(110) on F-43m ZnTe(110)", "family": "junctions of semiconductors and insulators", "design": {"substrate": "ZnTe", "film": "La2Hf2O7", "fit": 1}, "method": "One abrupt interface between two stoichiometric slabs in vacuum, at 0 K, with the film strained to the substrate. Indices are on the axes of each space group's standard setting. Each crystal was relaxed beforehand in r²SCAN+rVV10 in VASP. The learned potential PET-MAD ranked its faces and endings, and with D3 chose the arrangement, and but for magnetic metals and some other magnets set the film's thinning and inner displacements and each slab's far face, which DFT holds as they are. r²SCAN+rVV10 in our DFT code (PAW, 480 eV, dipole correction) relaxed up to 6 Å on each side of the interface, and the same atoms of each slab alone, for up to three pairs of endings. The values are those of the pair with the highest work of separation less the cost of its two cuts, which is the potential's less what the bare slabs gain in DFT. Band edges are those of the unstrained bulk crystals in HSE06, plus any spin–orbit shift from r²SCAN in VASP, lined up by the atoms' potentials in each slab's middle, and followed to the interface along any field there.", "check_against_measurements": {"summary": "The valence offsets were compared with published measurements on 103 pairs, whatever face was measured, and the conduction offsets on 40, many of them derived from measured gaps. They were 0.91 and 0.93 eV off (root mean square). Half of the valence offsets were within 0.38 eV, but 19 missed by over 1 eV, and the worst by 3.9 eV. Sorted afterwards, those with a face that is said to be made neutral by a partly filled plane, or with a warning of a field, did no better than predicting no change, and those with a gap of over 6 eV were about 1.2 eV off. The work and the dipole are unchecked. About a fifth of the library was added after this comparison: most of its magnets, ordered alloys and semimetals, every crystal of over 24 atoms, and those with Pr, Nd or a noble gas.", "properties": {"valence offset": {"bar": "missed, with a mean error in a change of 0.92 eV, against a bar of 0.35 and 1.76 for predicting no change", "least_change_taken_as_resolved": "0.95 eV"}, "conduction offset": {"bar": "missed, with a mean error in a change of 0.70 eV, against a bar of 0.35 and 1.42 for predicting no change", "least_change_taken_as_resolved": "0.95 eV"}}}, "known_limit": "Our DFT code often warns that a k-mesh, which is shifted off Γ, lacks the crystal's symmetry. For 107 bulk crystals with that warning, the HSE06 gaps were within 0.1 eV of VASP's. Its effect on the slabs is untested.", "warnings": ["Nothing tests how far the two crystals would react in time, or whether this interface could be grown. Other faces, endings or oxygen contents can give very different values."], "caution": "Some of these results are doubtful; see the notes after them.", "substrate": {"formula": "ZnTe", "space_group": "F-43m", "lattice_lengths_A": [6.085, 6.085, 6.085], "face": "(110)", "cells_in_the_ending": 1, "outer_planes_before_relaxing": "ZnTe, ZnTe at 2.2 Å", "on_the_relaxed_bare_face": "each element's outermost atom lies at a depth of 0.0 Å for Te and 0.7 Å for Zn", "hse06_gap_eV": 2.03, "r2scan_rvv10_gap_without_spin_orbit_coupling_eV": 1.83, "spin_orbit_coupling_included": true, "bare_ionisation_energy_eV": 5.37, "bare_electron_affinity_eV": 3.34}, "film": {"formula": "La2Hf2O7", "space_group": "Fd-3m", "lattice_lengths_A": [10.736, 10.736, 10.736], "face": "(110)", "cells_in_the_ending": 1, "outer_planes_before_relaxing": "O₂, LaHf at 0.3 Å, O₂ at 0.7 Å, La₂Hf₂O₆ at 2.2 Å (the cut goes through a plane of O₄, and leaves it partly filled, with O₂)", "on_the_relaxed_bare_face": "each element's outermost atom lies at a depth of 0.0 Å for O, 0.2 Å for La and 0.4 Å for Hf", "note": "The lattice lengths are the unstrained crystal's, and the bare levels the strained film's.", "hse06_gap_eV": 5.9, "r2scan_rvv10_gap_without_spin_orbit_coupling_eV": 4.76, "spin_orbit_coupling_included": true, "bare_ionisation_energy_eV": 6.62, "bare_electron_affinity_eV": 0.71}, "fit": "1 cell of La₂Hf₂O₇(110) on 3 of ZnTe(110), with [1-10] along [1-1-2], in 78.6 Å² and 164 atoms; the film is strained by −1.8% and −1.8% in the plane and +1.5% along its normal", "values": {"valence_offset_eV": -2.3, "conduction_offset_eV": 1.57, "work_of_separation_J_per_m2": 0.44, "shortest_distance_across_A": 1.92, "interface_dipole_eV": -1.05, "alignment": "straddling (type I), with the lower conduction edge in ZnTe and the higher valence edge in ZnTe"}, "standard_errors": {}, "definitions": {"valence_offset_eV": "The film's valence edge less the substrate's.", "conduction_offset_eV": "The film's conduction edge less the substrate's.", "work_of_separation_J_per_m2": "The energy to part the interface into two relaxed slabs, with the film still strained.", "shortest_distance_across_A": "The shortest distance between an atom of the substrate and one of the film.", "interface_dipole_eV": "How far joining raises the film's levels against the substrate's, from where a common vacuum level puts them."}, "search": ["the learned potential PET-MAD, with D3's dispersion, relaxed 32 placings, and has a work of separation of 0.47 J/m² for this one", "ZnTe ends, before relaxing and in one cell of its face, in ZnTe, ZnTe at 2.2 Å", "La₂Hf₂O₇ ends, before relaxing and in one cell of its face, in O₂, LaHf at 0.3 Å, O₂ at 0.7 Å, La₂Hf₂O₆ at 2.2 Å (the cut goes through a plane of O₄, and leaves it partly filled, with O₂)"], "other_endings": [], "bonding": "shortest distance across 1.92 Å (O–Zn, the film's atom first); contacts within 1.17 times their covalent radii and 0.7 Å of both atoms' shortest: O–Zn 2.5 per nm² at 1.92–2.01 Å, Hf–Te 1.3 per nm² at 3.13 Å, La–Te 3.8 per nm² at 3.43–3.74 Å", "structure": {"cell_A": [[4.303, 6.085, 0.0], [-8.606, 6.085, 0.0], [0.0, 0.0, 51.84]], "symbols": "Zn Te Zn Te Zn Te Zn Te Zn Te Zn Te Zn Te Zn Te Zn Te Zn Te Zn Te Zn Te Zn Te Zn Te Zn Te Zn Te Zn Te Zn Te Zn Te Zn Te Zn Te Zn Te Zn Te Zn Te Zn Te Zn Te Zn Te O O La Hf O O La La Hf Hf O O O O O O O O O O La La Hf Hf O O O O La La Hf Hf O O O O O O O O O O La La Hf Hf O O O O La La Hf Hf O O O O O O O O O O La La Hf Hf O O O O La La Hf Hf O O O O O O O O O O La La Hf Hf O O O O La La Hf Hf O O O O O O O O La Hf O O", "substrate_atoms": 54, "positions_from_the_learned_potential_A": [[-4.31, 5.62, 7.26], [-2.15, 10.49, 6.53], [-2.15, 9.14, 8.79], [-4.31, 7.61, 8.9], [-4.3, 12.16, 11.05], [-2.15, 10.63, 11.0], [-2.15, 9.13, 13.17], [-4.3, 7.61, 13.17], [-4.3, 6.09, 15.32], [-2.15, 10.65, 15.32], [-2.15, 9.13, 17.47], [-4.3, 7.61, 17.47], [-4.26, 6.05, 19.58], [-6.46, 4.58, 19.66], [-2.12, 9.21, 21.87], [-4.3, 7.69, 21.66], [-4.48, 5.77, 23.31], [-2.01, 10.36, 24.26], [-4.31, 11.7, 7.26], [2.15, 4.4, 6.53], [2.15, 3.06, 8.79], [-0.0, 1.53, 8.9], [0.0, 6.07, 11.05], [2.15, 4.55, 11.0], [-6.45, 9.13, 13.17], [-0.0, 1.52, 13.17], [0.0, 0.0, 15.32], [2.15, 4.56, 15.32], [2.15, 3.04, 17.47], [-0.0, 1.52, 17.47], [0.0, 0.04, 19.67], [2.14, 4.62, 19.52], [2.08, 2.95, 21.5], [0.01, 1.42, 21.98], [-4.16, 11.75, 24.11], [2.13, 4.53, 23.55], [-0.01, 5.62, 7.26], [-2.15, 4.4, 6.53], [-2.15, 3.06, 8.79], [-0.0, 7.61, 8.9], [-4.3, 6.07, 11.05], [-2.15, 4.55, 11.0], [-2.15, 3.04, 13.17], [0.0, 7.61, 13.17], [-0.0, 6.09, 15.32], [-2.15, 4.56, 15.32], [-2.15, 3.04, 17.47], [-0.0, 7.61, 17.47], [-0.03, 6.1, 19.6], [-2.12, 4.51, 19.65], [-2.11, 3.02, 21.85], [0.0, 7.67, 21.71], [-0.12, 6.11, 23.74], [-2.26, 4.65, 23.91], [0.06, 5.48, 45.3], [-2.31, 2.14, 45.31], [0.1, 2.95, 45.1], [1.94, 6.21, 44.93], [-0.3, 0.44, 44.7], [2.33, 4.15, 44.7], [-3.3, 3.12, 43.32], [-1.19, 6.09, 43.31], [-7.71, 6.07, 43.12], [-5.45, 9.27, 43.12], [-0.9, 3.65, 43.25], [-1.06, 8.32, 43.17], [-3.64, 10.16, 43.26], [-6.8, 7.82, 43.6], [1.39, 6.6, 43.11], [-3.5, 5.49, 43.18], [-0.25, 0.56, 41.62], [-6.34, 5.6, 41.64], [-4.54, 8.13, 41.64], [2.23, 4.07, 41.62], [-2.18, 9.12, 41.37], [-0.2, 3.15, 41.16], [2.05, 6.13, 41.2], [-4.33, 6.07, 41.36], [0.13, 5.59, 40.89], [-2.4, 6.58, 40.89], [-4.16, 4.09, 40.89], [-2.39, 2.03, 40.88], [-5.44, 9.14, 39.34], [-7.59, 6.1, 39.34], [-1.14, 6.1, 39.34], [-3.29, 3.06, 39.34], [-3.27, 9.89, 39.34], [0.99, 2.31, 39.34], [-1.5, 4.08, 39.34], [-0.78, 8.13, 39.34], [-5.05, 6.58, 39.34], [2.77, 5.61, 39.34], [-2.4, 6.59, 37.75], [0.12, 5.61, 37.76], [-2.41, 2.04, 37.75], [-4.17, 4.08, 37.75], [-0.06, 3.06, 37.41], [-2.22, 9.14, 37.41], [-4.37, 6.1, 37.41], [2.09, 6.1, 37.41], [-6.34, 5.61, 37.07], [-0.24, 0.51, 37.07], [2.28, 4.08, 37.07], [-4.56, 8.12, 37.07], [-3.29, 3.06, 35.49], [-1.14, 6.1, 35.49], [-7.59, 6.1, 35.48], [-5.44, 9.14, 35.48], [-1.12, 3.8, 35.49], [-1.16, 8.4, 35.49], [-3.66, 10.16, 35.48], [1.37, 2.04, 35.49], [1.4, 6.58, 35.49], [-3.68, 5.61, 35.49], [-0.24, 0.51, 33.9], [-6.34, 5.61, 33.9], [-4.56, 8.12, 33.9], [2.28, 4.08, 33.9], [-2.22, 9.14, 33.56], [-0.07, 3.06, 33.56], [2.09, 6.1, 33.56], [-4.37, 6.1, 33.56], [0.12, 5.61, 33.22], [-2.4, 6.59, 33.22], [-4.17, 4.08, 33.22], [-2.41, 2.04, 33.22], [-5.42, 9.07, 31.62], [-7.54, 6.08, 31.67], [-1.16, 6.14, 31.65], [-3.33, 3.07, 31.65], [-3.25, 9.87, 31.6], [0.95, 2.3, 31.6], [-1.52, 4.11, 31.65], [-0.79, 8.14, 31.65], [-5.06, 6.54, 31.61], [2.83, 5.58, 31.63], [-2.38, 6.61, 30.06], [0.11, 5.61, 30.05], [-2.3, 1.92, 30.32], [-4.13, 4.08, 30.06], [-0.3, 3.14, 29.78], [-2.13, 9.12, 29.59], [-4.29, 6.04, 29.57], [2.06, 6.09, 29.77], [-6.3, 5.55, 29.24], [-0.25, 0.52, 29.17], [2.2, 3.97, 29.49], [-4.55, 8.1, 29.4], [-3.39, 3.3, 27.13], [-1.13, 6.17, 27.76], [-7.64, 5.97, 27.79], [-5.51, 9.2, 27.95], [-0.99, 3.72, 27.63], [-1.03, 8.43, 27.76], [-3.73, 10.09, 27.68], [-6.72, 7.72, 27.25], [1.44, 6.8, 27.91], [-3.49, 5.59, 27.75], [-0.13, 0.27, 26.0], [1.99, 4.27, 26.74], [0.17, 2.81, 25.81], [1.99, 6.24, 26.11], [0.04, 6.25, 25.65], [-2.03, 2.08, 25.63]], "relaxed_positions_A": [[-4.31, 5.62, 7.26], [-2.15, 10.49, 6.53], [-2.15, 9.14, 8.79], [-4.31, 7.61, 8.9], [-4.3, 12.16, 11.05], [-2.15, 10.63, 11.0], [-2.15, 9.13, 13.17], [-4.3, 7.61, 13.17], [-4.3, 6.09, 15.32], [-2.15, 10.65, 15.32], [-2.15, 9.13, 17.47], [-4.3, 7.61, 17.47], [-4.27, 6.04, 19.58], [-6.47, 4.58, 19.65], [-2.12, 9.2, 21.85], [-4.32, 7.69, 21.64], [-4.5, 5.78, 23.3], [-2.03, 10.36, 24.23], [-4.31, 11.7, 7.26], [2.15, 4.4, 6.53], [2.15, 3.06, 8.79], [-0.0, 1.53, 8.9], [0.0, 6.07, 11.05], [2.15, 4.55, 11.0], [-6.45, 9.13, 13.17], [0.0, 1.52, 13.17], [0.0, 0.0, 15.32], [2.15, 4.56, 15.32], [2.15, 3.04, 17.47], [0.0, 1.52, 17.47], [-0.01, 0.04, 19.69], [2.12, 4.62, 19.52], [2.04, 2.94, 21.48], [-0.01, 1.41, 21.99], [-4.2, 11.74, 24.16], [2.11, 4.5, 23.55], [-0.01, 5.62, 7.26], [-2.15, 4.4, 6.53], [-2.15, 3.06, 8.79], [-0.0, 7.61, 8.9], [-4.3, 6.07, 11.05], [-2.15, 4.55, 11.0], [-2.15, 3.04, 13.17], [0.0, 7.61, 13.17], [0.0, 6.09, 15.32], [-2.15, 4.56, 15.32], [-2.15, 3.04, 17.47], [0.0, 7.61, 17.47], [-0.05, 6.1, 19.62], [-2.13, 4.51, 19.65], [-2.12, 3.03, 21.87], [-0.01, 7.66, 21.74], [-0.14, 6.06, 23.76], [-2.3, 4.65, 23.91], [0.07, 5.5, 45.35], [-2.3, 2.16, 45.36], [0.11, 2.97, 45.16], [1.95, 6.23, 44.98], [-0.29, 0.45, 44.76], [2.35, 4.17, 44.76], [-3.29, 3.13, 43.38], [-1.18, 6.11, 43.36], [-7.7, 6.09, 43.18], [-5.44, 9.29, 43.18], [-0.89, 3.66, 43.3], [-1.04, 8.34, 43.23], [-3.63, 10.18, 43.31], [-6.79, 7.84, 43.65], [1.4, 6.62, 43.16], [-3.49, 5.51, 43.23], [-0.24, 0.58, 41.67], [-6.33, 5.61, 41.69], [-4.53, 8.15, 41.7], [2.24, 4.09, 41.67], [-2.17, 9.14, 41.43], [-0.18, 3.16, 41.21], [2.06, 6.15, 41.26], [-4.32, 6.09, 41.42], [0.14, 5.61, 40.94], [-2.39, 6.6, 40.94], [-4.15, 4.11, 40.94], [-2.37, 2.05, 40.94], [-5.43, 9.16, 39.39], [-7.58, 6.12, 39.39], [-1.13, 6.12, 39.39], [-3.28, 3.08, 39.39], [-3.26, 9.91, 39.39], [1.0, 2.33, 39.39], [-1.49, 4.09, 39.39], [-0.77, 8.15, 39.39], [-5.04, 6.6, 39.39], [2.78, 5.63, 39.39], [-2.38, 6.61, 37.81], [0.13, 5.63, 37.81], [-2.4, 2.06, 37.81], [-4.16, 4.1, 37.8], [-0.05, 3.08, 37.46], [-2.21, 9.16, 37.46], [-4.36, 6.12, 37.46], [2.1, 6.12, 37.47], [-6.33, 5.63, 37.12], [-0.23, 0.53, 37.12], [2.29, 4.1, 37.12], [-4.55, 8.14, 37.12], [-3.28, 3.08, 35.54], [-1.13, 6.12, 35.54], [-7.58, 6.12, 35.54], [-5.43, 9.16, 35.54], [-1.11, 3.82, 35.54], [-1.15, 8.42, 35.54], [-3.64, 10.18, 35.54], [1.39, 2.06, 35.54], [1.42, 6.6, 35.54], [-3.67, 5.63, 35.54], [-0.23, 0.52, 33.95], [-6.33, 5.63, 33.96], [-4.55, 8.14, 33.95], [2.29, 4.1, 33.95], [-2.21, 9.16, 33.61], [-0.06, 3.08, 33.61], [2.1, 6.12, 33.61], [-4.35, 6.12, 33.61], [0.13, 5.63, 33.27], [-2.38, 6.61, 33.27], [-4.16, 4.1, 33.27], [-2.4, 2.06, 33.27], [-5.41, 9.1, 31.68], [-7.53, 6.1, 31.72], [-1.15, 6.16, 31.7], [-3.31, 3.1, 31.7], [-3.24, 9.9, 31.65], [0.96, 2.32, 31.65], [-1.51, 4.13, 31.69], [-0.78, 8.16, 31.7], [-5.04, 6.55, 31.66], [2.84, 5.6, 31.68], [-2.37, 6.62, 30.11], [0.12, 5.63, 30.1], [-2.31, 1.94, 30.35], [-4.12, 4.1, 30.11], [-0.28, 3.16, 29.84], [-2.12, 9.14, 29.65], [-4.27, 6.07, 29.62], [2.07, 6.11, 29.82], [-6.3, 5.57, 29.29], [-0.24, 0.55, 29.23], [2.21, 3.99, 29.51], [-4.54, 8.13, 29.45], [-3.36, 3.3, 27.23], [-1.11, 6.18, 27.8], [-7.63, 6.0, 27.85], [-5.49, 9.22, 27.99], [-0.96, 3.74, 27.68], [-1.01, 8.44, 27.81], [-3.72, 10.12, 27.73], [-6.71, 7.74, 27.31], [1.46, 6.78, 27.94], [-3.48, 5.61, 27.79], [-0.12, 0.28, 26.03], [2.04, 4.28, 26.74], [0.19, 2.84, 25.86], [2.0, 6.25, 26.14], [0.05, 6.21, 25.67], [-2.03, 2.1, 25.68]], "largest_force_eV_per_A": 0.016}, "notes_on_the_results": {"warnings": ["La₂Hf₂O₇'s bare levels, and so the dipole, are those of its partly filled plane, and may be far from a real surface's. So may the line-up, where the crystals hardly bond."]}, "run_times": ["structure search with the learned potential PET-MAD and D3 (164 atoms): 432 s on 16 vCPUs (AMD EPYC).", "r²SCAN+rVV10 potentials and edges of a bulk crystal in our DFT code, 2 runs (2 to 22 atoms): 4 to 9 s each on 16 vCPUs (AMD EPYC).", "HSE06 band edges of a bulk crystal in our DFT code (2 atoms): 26 s on 16 vCPUs (Intel Xeon).", "HSE06 band edges of a bulk crystal in our DFT code (22 atoms): 20 s on 60 vCPUs (AMD EPYC).", "r²SCAN+rVV10 relaxation of a slab in our DFT code, 3 runs (54 to 164 atoms): 48 to 974 s each on 16 vCPUs (Intel Xeon).", "r²SCAN+rVV10 single point of a slab in our DFT code, 3 runs (54 to 164 atoms): 27 to 220 s each on 16 vCPUs (AMD EPYC)."]}